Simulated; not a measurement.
{"formula": "CuRhSnSe4", "space_group": "Imma", "property": "effective masses", "method": {"name": "r²SCAN without spin–orbit coupling or phonons, as the bare bands' conductivity masses, averaged over each edge's carriers at 300 K", "program": "The DFT code and BoltzTraP2 26.3.1", "known_error": "We have no test on the edges of a gap that may lie between d levels, whose masses depend strongly on the functional."}, "notes": ["A carrier's mass is the harmonic mean over directions.", "The distance to the next band is the least at one k-point, among the states within 0.1 eV of the edge.", "Spin–orbit coupling on its heavy atoms can change the masses markedly.", "Coordinates of k are in the reciprocal axes of the conventional cell.", "The remaining notes are on the crystal's structure and ground state.", "r²SCAN puts Cu's and Ag's filled d levels too high, so such a compound's gap is typically 0.6 to 1.1 eV too narrow, and can close."], "caution": "Some of these results are doubtful; see the notes after them.", "values": {"electron_mass_mₑ": 0.37, "electron_masses_by_direction_mₑ": {"along a": 0.33, "along c": 0.35, "along b": 0.44}, "electron_density_of_states_mass_mₑ": 0.37, "effective_density_of_conduction_states_at_300_K_per_cm3": 5.7e+18, "conduction_bottom_at": "Γ", "distance_to_the_next_conduction_band_eV": 0.25, "hole_mass_mₑ": 1.0, "hole_masses_by_direction_mₑ": {"along b": 0.76, "along a": 1.0, "along c": 1.4}, "hole_density_of_states_mass_mₑ": 2.3, "effective_density_of_valence_states_at_300_K_per_cm3": 8.7e+19, "valence_top_at": "near k = (0, 0.28, 0)", "distance_to_the_next_valence_band_eV": 0.0}, "structure": {"cell": {"a": 7.577, "b": 7.557, "c": 10.631}, "sites": [["Cu", "4e", 0, 0.25, 0.6197], ["Rh", "4a", 0, 0, 0], ["Sn", "4c", 0.25, 0.25, 0.25], ["Se", "8h", 0, 0.0025, 0.7641], ["Se", "8i", 0.2228, 0.25, 0.9994]], "relaxed_in": "r²SCAN", "starting_structure": "a guess, made by putting other elements into another crystal's structure, and relaxing or resizing it with learned potentials"}, "ground_state": {"method": "r²SCAN", "program": "dft", "energy_above_hull_meV_per_atom": 0, "magnetic_order": "none"}, "notes_on_the_results": {"notes": ["The gap of these bands, 0.42 eV, is well under HSE06's with spin–orbit coupling, 0.75, but HSE06 can overstate the gaps of such compounds, so either may be the nearer."]}, "run_times": {"this_property": ["r²SCAN single point with band energies, 2 runs (14 atoms, 4×4×4 k-mesh): 16 s (bands at 1 k-point) and 26 s (bands at 38 k-points) on 4 vCPUs (AMD EPYC).", "r²SCAN single point with band energies, 5 runs (14 atoms, 4×4×4 k-mesh): from 18 s (bands at 255 k-points) to 35 s (bands at 233 k-points) on 16 vCPUs (AMD EPYC), summing to 2.3 min.", "BoltzTraP2, band interpolation and Boltzmann transport (14 atoms, 7 bands, 750 irreducible k-points): 22 s on 4 vCPUs (AMD EPYC).", "Together these used 42 vCPU-minutes."]}}